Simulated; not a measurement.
{"capacitor": "A film of tetragonal (P4mm) BaTiO₃ (001), 17 cation planes thick, ending in TiO₂, at the polar bulk's lattice, between Al(001) electrodes", "method": "Plane-wave PAW r²SCAN+rVV10 and HSE06 in VASP, in a shorted, periodic stack, from interfaces that the learned potential PET-MAD proposed.", "no_result": "The electrons didn't reach self-consistency. ", "run_times": ["search for an interface's structure with the learned potential PET-MAD, 2 runs (28 atoms): 27 s each on 8 vCPUs (AMD EPYC).", "first relaxation of a capacitor with the learned potential PET-MAD (53 atoms): 11 s on 8 vCPUs (Intel Xeon).", "PBEsol single points of a capacitor, and of a crystal that repeats its film's middle, in Quantum ESPRESSO (53 atoms): 407 s on 32 vCPUs (AMD EPYC)."]}